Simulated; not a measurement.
{"series": "Adsorption of OHx on amorphous HfO₂ with 6.7 OH per nm²", "what_changes": "the number of H", "about": "These values are gathered from the members' own records, and the series may have further members that aren't given here. A pair of members is compared in the methods that have both. The methods disagree on it if two put it in opposite orders, each by more than any stated margin, and it's otherwise too close to tell if one is within that margin. Signs are counted likewise. A percentage is null where the mean size is within the margin. Agreement between methods doesn't show that they're right.", "quantities": [{"quantity": "adsorption energy, in eV", "methods_and_checks": ["Plane-wave PAW DFT, with one adsorbate in a periodic slab's cell. A learned potential proposed the poses, r²SCAN+rVV10 relaxed the best, and the other functionals took its lowest structure, which they relaxed again on metals and left as it was elsewhere, so another form may be lower in them. Each value is for the lowest structure found in which the adsorbate stays whole, counted from the clean slab and the free adsorbate, and is negative for binding. A member that reacted in every start, or in effect in its lowest structure, is missing. Reactions weren't searched for and no barrier was calculated, so a member with no remark on a lower product may be only metastable too. Members can also differ in their cell, as each one's coverage shows, and unlike surfaces in their slab's thickness and in how fully they're ended."], "members": [{"member": "O", "note": "0.8 per nm²; O bonded to the surface's Hf at 2.15 Å, with 1 Hf–O bond of the slab opened, reaching below the outermost atoms; its class is unchecked against measurements", "r²SCAN+rVV10": -2.64, "rev-vdW-DF2": -2.89, "RPBE-D3": -2.43, "HSE06-D3": -2.41, "ωB97M-V": -2.43}, {"member": "OH", "note": "0.8 per nm²; O bonded to the surface's Hf at 2.22 Å, reaching below the outermost atoms; its class is unchecked against measurements", "r²SCAN+rVV10": -1.65, "rev-vdW-DF2": -1.7, "RPBE-D3": -1.32, "HSE06-D3": -1.37, "ωB97M-V": -1.37}, {"member": "H2O", "note": "0.8 per nm²; O bonded to the surface's Hf at 2.33 Å, hydrogen-bonded, reaching below the outermost atoms; its class is unchecked against measurements", "r²SCAN+rVV10": -0.96, "rev-vdW-DF2": -0.8, "RPBE-D3": -0.66, "HSE06-D3": -0.85, "ωB97M-V": -0.9}], "agreement": {"margin": 0.05, "all methods": {"on_each_member's_sign": {"agree": 3, "disagree": 0}, "on_each_pair's_order": {"agree": 3, "disagree": 0}}, "rev-vdW-DF2 against r²SCAN+rVV10": {"on_each_member's_sign": {"agree": 3, "disagree": 0}, "on_each_pair's_order": {"agree": 3, "disagree": 0}, "mean_difference": -0.0467, "mean_absolute_difference_as_percent_of_the_mean_size": 8.8, "mean_absolute_difference_in_changes_between_members_as_percent_of_their_mean_size": 24.4}, "RPBE-D3 against r²SCAN+rVV10": {"on_each_member's_sign": {"agree": 3, "disagree": 0}, "on_each_pair's_order": {"agree": 3, "disagree": 0}, "mean_difference": 0.28, "mean_absolute_difference_as_percent_of_the_mean_size": 16.0, "mean_absolute_difference_in_changes_between_members_as_percent_of_their_mean_size": 7.1}, "HSE06-D3 against r²SCAN+rVV10": {"on_each_member's_sign": {"agree": 3, "disagree": 0}, "on_each_pair's_order": {"agree": 3, "disagree": 0}, "mean_difference": 0.207, "mean_absolute_difference_as_percent_of_the_mean_size": 11.8, "mean_absolute_difference_in_changes_between_members_as_percent_of_their_mean_size": 10.1}, "ωB97M-V against r²SCAN+rVV10": {"on_each_member's_sign": {"agree": 3, "disagree": 0}, "on_each_pair's_order": {"agree": 3, "disagree": 0}, "mean_difference": 0.183, "mean_absolute_difference_as_percent_of_the_mean_size": 10.5, "mean_absolute_difference_in_changes_between_members_as_percent_of_their_mean_size": 13.1}}}]}